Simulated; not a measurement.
{"formula": "Ba4Ga(CN2)N3", "space_group": "P2_1/c", "property": "effective masses", "method": {"name": "r²SCAN without spin–orbit coupling or phonons, as the bare bands' conductivity masses, averaged over each edge's carriers at 300 K", "program": "The DFT code and BoltzTraP2 26.3.1", "known_error": "In our tests against HSE06 with spin–orbit coupling, r²SCAN's mean masses were 8% off for the electrons of 12 semiconductors and 13% off for the holes of nine, which were mostly too light."}, "notes": ["A carrier's mass is the harmonic mean over directions.", "The distance to the next band is the least at one k-point, among the states within 0.1 eV of the edge.", "Values are capped at 50 mₑ. A heavier mass is only rough, and the interpolation's noise can make it far too light.", "Coordinates of k are in the reciprocal axes of the conventional cell.", "The remaining notes are on the crystal's structure and ground state.", "The gap in r²SCAN is typically 20 to 30% too narrow, by our tests."], "structure": {"cell": {"a": 14.067, "b": 7.936, "c": 7.853, "beta": 98.07}, "sites": [["Ba", "4e", 0.0362, 0.2512, 0.4946], ["Ba", "4e", 0.172, 0.5539, 0.782], ["Ba", "4e", 0.3308, 0.1645, 0.6602], ["Ba", "4e", 0.3595, 0.6781, 0.5155], ["Ga", "4e", 0.1493, 0.5209, 0.29], ["C", "4e", 0.4495, 0.0477, 0.298], ["N", "4e", 0.0143, 0.5202, 0.2675], ["N", "4e", 0.2209, 0.6474, 0.1454], ["N", "4e", 0.2231, 0.1317, 0.9455], ["N", "4e", 0.3765, 0.5017, 0.8534], ["N", "4e", 0.4836, 0.6015, 0.2712]], "relaxed_in": "r²SCAN", "starting_structure": "a guess, made by putting other elements into another crystal's structure, and relaxing or resizing it with learned potentials"}, "values": {"electron_mass_mₑ": 1.7, "electron_masses_by_direction_mₑ": {"at 10° from c": 1.4, "along b": 1.5, "at 10° from the normal to the bc plane": 2.5}, "electron_density_of_states_mass_mₑ": 2.0, "effective_density_of_conduction_states_at_300_K_per_cm3": 7.4e+19, "conduction_bottom_at": "near k = (0.04, 0.15, −0.04)", "distance_to_the_next_conduction_band_eV": 0.03, "hole_mass_mₑ": 1.8, "hole_masses_by_direction_mₑ": {"along c": 1.1, "along b": 1.3, "normal to the bc plane": "over 50"}, "hole_density_of_states_mass_mₑ": 2.3, "effective_density_of_valence_states_at_300_K_per_cm3": 8.9e+19, "valence_top_at": "zone-boundary point k = (0.5, 0, 0)", "distance_to_the_next_valence_band_eV": 0.09}, "ground_state": {"method": "r²SCAN", "program": "dft", "energy_above_hull_meV_per_atom": 0, "magnetic_order": "none"}, "notes_on_the_results": {"notes": ["Holes, whose edge lies at the zone-boundary point k = (0.5, 0, 0): 1.12 mₑ along c, 1.29 along b and 400 normal to the bc plane, with a harmonic mean of 1.80. Their density-of-states mass, with all bands and valleys, is 2.33 mₑ. At the edge's own wavevector, the next band lies 0.11 eV lower. Among the states within 0.1 eV of the edge, that vertical distance falls to about 0.09 eV."]}, "run_times": {"this_property": ["r²SCAN single point with band energies, 6 runs (44 atoms, 12 k-points): from 8 s (bands at 1 k-point) to 2.0 min (bands at 320 k-points) on 16 vCPUs (AMD EPYC), summing to 6.8 min.", "BoltzTraP2, band interpolation and Boltzmann transport (44 atoms, 12 bands, 441 irreducible k-points): 5 s on 4 vCPUs (AMD EPYC).", "Together these used 1.8 vCPU-hours."]}}